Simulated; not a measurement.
{"subject": "Diffusion of Pb along the Σ5 (310)[001] symmetric tilt boundary of Rh (fcc)", "series": ["Solutes and the host's own atoms diffusing along the Σ5 (310)[001] symmetric tilt boundary of Rh (fcc), in which the moving element changes", "Diffusion of Pb along grain boundaries of Rh (fcc), in which the boundary changes", "Diffusion of Pb along the Σ5 (310)[001] symmetric tilt boundary of metals, in which the host changes"], "method": "Plane-wave PAW r²SCAN, at a cutoff of 450 eV, with no spin–orbit coupling, zero-point energy, tunnelling or entropy. The periodic cell has 152 sites and one defect, 9.7 Å from its images. Its size is fixed, as are the atoms at its second boundary, 11.8 Å away. The perfect crystal's cell has 108 sites, and meshes that are about as dense. A learned potential proposed the defect's forms and the hops between them, some of several atoms at once, within about 4.5 Å of the boundary. An optimiser of ours then relaxed on r²SCAN's forces the forms that might be lowest, and the forms and saddles of the lowest routes, aiming at 0.03 eV/Å, on 4 k-points and with a Gaussian smearing of 0.25 eV. Those runs had no spin. It passed by those of the host's hops that the potential, corrected by the case's DFT results, put about 0.3 eV or more under their route's top. Hops in which atoms pass from site to site in a ring round the cell were left out. Each relaxed hop was traced from end to end, in steps that move no atom by more than about 1 Å, so a short one may have no points but its ends and its top. No frequencies were calculated. Each energy is a single point on 28 k-points, with a search for lower electronic states, extrapolated from a smearing of 0.15 eV. There the program solves a few k-points and interpolates to the rest, and the search's trials take a coarser mesh. The other methods are such single points on r²SCAN's deciding structures, on 28 k-points, scaled to their own volume of Rh: PBEsol (360 eV, lengths × 0.9943) and RPBE (360 eV, lengths × 1.0142). Lengths, charges and moments are r²SCAN's. A route is a chain of hops that carries Pb on without end, at least partly along the named direction, and its migration barrier is its highest point over that defect's lowest form. A guest and its vacancy or extra atom travel together, within about half the cell's width, so routes on which they part are left out. Each activation energy counts from the lowest state in its own cell, so where the boundary binds the mover it can have a higher one than the crystal and still carry more. An activation energy adds the cost of forming that defect from the lowest state of Pb in the same cell, with the host's atoms taken from or given to the perfect crystal.", "known_errors": "In random cases without a gap, a second search, twice as hard and on another potential, changed the easiest direction's value by 0.03 eV on average (2% of the mean value), and by over 0.1 eV in 4 of 32, and the other direction's by 0.02 eV on average (1% of the mean value), and by over 0.1 eV in 3 of 32. In tests, mostly of metals' grain boundaries, a new search in a cell of about twice the area changed the easiest direction's value by 0.15 eV on average (8% of the mean value), and by over 0.1 eV in 7 of 12, and the other direction's by 0.13 eV on average (6% of the mean value), and by over 0.1 eV in 3 of 11. One ordered boundary or interface at 0 K isn't a real one, which is more disordered and has many routes.", "lab_check": "This sort missed its lab check, of activation energies in metals. Differences between guests in one metal were off by 0.41 eV, or 148% of their measured size. Differences between metals' self-diffusion were off by 0.50 eV, or 54% of their measured size. Most guests' measurements are of the triple product, which includes segregation, and were compared with the route's top over the guest in the perfect crystal. The median of three of our higher-energy boundaries stood for a polycrystal. Each was taken in its easiest direction, though a real polycrystal needs the harder ones too.", "clean_boundary": {"method": "r²SCAN", "crystal": "fcc", "sigma": 5, "disorientation_deg": 36.87, "energy_J_m2": 1.458, "excess_volume_A": 0.35, "work_of_separation_J_m2": 4.14, "roomiest_hole_radius_A": 2.08, "roomiest_hole_radius_in_the_bulk_A": 1.9, "repeat_in_coincidence_cells": 1, "found_by": "A search of 3,467 trials on interatomic potentials, ranked by the learned PET-MAD, varied the grains' slide, the boundary's number of atoms and its repeat, at the crystal's composition. r²SCAN relaxed the lowest candidates, and this is the lowest of those that ended soundly, or the simplest that ties with it."}, "doubts": ["Some of these results are doubtful; see the notes after them."], "in_the_perfect_crystal": [{"defect": "Pb on a site", "searched": {"PET-MAD": {"starts": 5, "forms": 1}, "r²SCAN": {"forms": 1}}, "forms": [{"form": "A", "Pb": {"neighbours_A": {"Rh": [2.76, 2.76, 2.76, 2.76, 2.76, 2.76, 2.76, 2.76, 2.76, 2.76, 2.76, 2.76]}, "next_atom_beyond_those_A": 3.8, "Voronoi_volume_A3": 14.8, "from_the_nearest_Rh_site_A": 0.0, "Bader_charge_e": 0.6}, "over_the_lowest_form_eV": {"r²SCAN": 0.0}}], "lowest_form_over_the_lowest_state_of_Pb_here_eV": {"r²SCAN": 0.0, "PBEsol": 0.0, "RPBE": 0.0}}, {"defect": "Pb in place of Rh, with one Rh vacancy", "searched": {"PET-MAD": {"starts": 20, "forms": 4, "paths": 8}, "r²SCAN": {"forms": 2, "paths": 2}}, "forms": [{"form": "A", "Pb": {"neighbours_A": {"Rh": [2.68, 2.68, 2.69, 2.69, 2.76, 2.76, 2.84, 2.84, 2.84, 2.84, 2.92]}, "next_atom_beyond_those_A": 3.63, "Voronoi_volume_A3": 16.4, "from_the_nearest_Rh_site_A": 0.21, "Bader_charge_e": 0.59}, "emptiest_Rh_site_before_it_was_emptied": {"neighbours_A": {"Rh": [2.69, 2.69, 2.69, 2.69, 2.69, 2.69, 2.69, 2.69, 2.69, 2.69, 2.69, 2.69]}, "next_atom_beyond_those_A": 3.8, "Voronoi_volume_A3": 13.7}, "nearest_atom_to_that_site_now_A": 2.48, "Pb_to_that_A": 2.48, "over_the_lowest_form_eV": {"r²SCAN": 0.0}}, {"form": "B", "Pb": {"neighbours_A": {"Rh": [2.75, 2.75, 2.75, 2.75, 2.75, 2.76, 2.76, 2.76, 2.77, 2.77, 2.78, 2.78]}, "next_atom_beyond_those_A": 3.79, "Voronoi_volume_A3": 14.9, "from_the_nearest_Rh_site_A": 0.01, "Bader_charge_e": 0.59}, "emptiest_Rh_site_before_it_was_emptied": {"neighbours_A": {"Rh": [2.69, 2.69, 2.69, 2.69, 2.69, 2.69, 2.69, 2.69, 2.69, 2.69, 2.69, 2.69]}, "next_atom_beyond_those_A": 3.8, "Voronoi_volume_A3": 13.7}, "nearest_atom_to_that_site_now_A": 2.59, "Pb_to_that_A": 4.64, "over_the_lowest_form_eV": {"r²SCAN": 0.48}}], "lowest_form_over_the_lowest_state_of_Pb_here_eV": {"r²SCAN": 1.3, "PBEsol": 1.5, "RPBE": 1.2}, "main_hops": [{"hop": 1, "between_forms": ["A", "A"], "atoms_that_move_A": [["Pb", 2.27]], "Pb_at_the_top": {"neighbours_A": {"Rh": [2.53, 2.53, 2.53, 2.53]}, "next_atom_beyond_those_A": 3.0, "Voronoi_volume_A3": 18.2, "Bader_charge_e": 0.68}, "top_over_its_two_ends_eV": {"r²SCAN": [0.67, 0.67]}, "top_over_the_lowest_form_eV": {"r²SCAN": 0.67}}, {"hop": 2, "between_forms": ["A", "B"], "atoms_that_move_A": [["Rh", 2.56]], "Rh_at_the_top": {"neighbours_A": {"Rh": [2.45, 2.46, 2.47, 2.48]}, "next_atom_beyond_those_A": 2.86, "Voronoi_volume_A3": 17.2, "Bader_charge_e": 0.06}, "top_over_its_two_ends_eV": {"r²SCAN": [1.94, 1.47]}, "top_over_the_lowest_form_eV": {"r²SCAN": 1.94}}], "lowest_route_in_any_direction": {"hops_in_a_repeat": 7, "repeat_A": 2.69, "highest_hop": 2, "migration_barrier_eV": {"r²SCAN": 1.94, "PBEsol": 2.08, "RPBE": 1.8}}}, {"defect": "Pb as an interstitial, or on a site beside an interstitial Rh atom", "not_calculated": "The learned potential put this defect's forms, and any routes that it found, over 1 eV above another's."}], "at_the_boundary": [{"defect": "Pb on a site", "searched": {"PET-MAD": {"starts": 23, "forms": 7}, "r²SCAN": {"forms": 1}}, "forms": [{"form": "A", "Pb": {"height_A": 0.75, "neighbours_A": {"Rh": [2.73, 2.73, 2.76, 2.76, 2.89, 2.91, 2.91, 2.93, 2.93, 3.02, 3.12, 3.34, 3.34, 3.39]}, "next_atom_beyond_those_A": 3.63, "Voronoi_volume_A3": 17.5, "from_the_nearest_Rh_site_A": 0.26, "Bader_charge_e": 0.62}, "over_the_lowest_form_eV": {"r²SCAN": 0.0}}], "lowest_form_over_the_lowest_state_of_Pb_here_eV": {"r²SCAN": 0.0, "PBEsol": 0.0, "RPBE": 0.0}}, {"defect": "Pb in place of Rh, with one Rh vacancy", "searched": {"PET-MAD": {"starts": 167, "forms": 128, "paths": 265}, "r²SCAN": {"forms": 8, "paths": 8, "further_tops_looked_at": 3}}, "forms": [{"form": "A", "Pb": {"height_A": 0.09, "neighbours_A": {"Rh": [2.69, 2.69, 2.74, 2.83, 2.83, 3.06, 3.06, 3.11, 3.14]}, "next_atom_beyond_those_A": 3.39, "Voronoi_volume_A3": 19.6, "from_the_nearest_Rh_site_A": 0.73, "Bader_charge_e": 0.57}, "emptiest_Rh_site_before_it_was_emptied": {"height_A": 1.77, "neighbours_A": {"Rh": [2.45, 2.6, 2.63, 2.63, 2.64, 2.64, 2.67, 2.67, 2.72, 2.72]}, "next_atom_beyond_those_A": 3.56, "Voronoi_volume_A3": 14.3}, "nearest_atom_to_that_site_now_A": 1.73, "Pb_to_that_A": 1.73, "over_the_lowest_form_eV": {"r²SCAN": 0.0}}, {"form": "B", "Pb": {"height_A": 0.48, "neighbours_A": {"Rh": [2.7, 2.72, 2.73, 2.83, 2.95, 2.96, 3.04, 3.08, 3.14, 3.16, 3.3, 3.32]}, "next_atom_beyond_those_A": 3.42, "Voronoi_volume_A3": 19.1, "from_the_nearest_Rh_site_A": 0.59, "Bader_charge_e": 0.6}, "emptiest_Rh_site_before_it_was_emptied": {"height_A": 0.58, "neighbours_A": {"Rh": [2.45, 2.59, 2.59, 2.6, 2.61, 2.7, 2.7, 2.72, 2.72]}, "next_atom_beyond_those_A": 3.22, "Voronoi_volume_A3": 14.4}, "nearest_atom_to_that_site_now_A": 2.19, "Pb_to_that_A": 2.19, "over_the_lowest_form_eV": {"r²SCAN": 0.33}}, {"form": "C", "Pb": {"height_A": 0.58, "neighbours_A": {"Rh": [2.69, 2.74, 2.75, 2.83, 2.89, 2.9, 2.99, 3.04, 3.06, 3.17, 3.29, 3.29, 3.3]}, "next_atom_beyond_those_A": 3.55, "Voronoi_volume_A3": 18.8, "from_the_nearest_Rh_site_A": 0.63, "Bader_charge_e": 0.59}, "emptiest_Rh_site_before_it_was_emptied": {"height_A": 0.58, "neighbours_A": {"Rh": [2.45, 2.59, 2.59, 2.6, 2.61, 2.7, 2.7, 2.72, 2.72]}, "next_atom_beyond_those_A": 3.22, "Voronoi_volume_A3": 14.4}, "nearest_atom_to_that_site_now_A": 2.22, "Pb_to_that_A": 2.22, "over_the_lowest_form_eV": {"r²SCAN": 0.41}}, {"form": "D", "Pb": {"height_A": 0.59, "neighbours_A": {"Rh": [2.53, 2.63, 2.64, 2.76, 2.83, 2.84, 2.85, 3.02, 3.06]}, "next_atom_beyond_those_A": 3.47, "Voronoi_volume_A3": 18.6, "from_the_nearest_Rh_site_A": 0.34, "Bader_charge_e": 0.52}, "emptiest_Rh_site_before_it_was_emptied": {"height_A": 0.99, "neighbours_A": {"Rh": [2.7, 2.7, 2.72, 2.72, 2.72, 2.72, 2.73, 2.73, 2.73, 2.77]}, "next_atom_beyond_those_A": 3.31, "Voronoi_volume_A3": 16.0}, "nearest_atom_to_that_site_now_A": 2.39, "Pb_to_that_A": 2.39, "over_the_lowest_form_eV": {"r²SCAN": 0.84}}, {"form": "E", "Pb": {"height_A": 0.46, "neighbours_A": {"Rh": [2.51, 2.66, 2.68, 2.77, 2.8, 2.81, 2.82, 2.91, 2.95, 3.21, 3.26]}, "next_atom_beyond_those_A": 3.69, "Voronoi_volume_A3": 16.7, "from_the_nearest_Rh_site_A": 0.19, "Bader_charge_e": 0.53}, "emptiest_Rh_site_before_it_was_emptied": {"height_A": 0.58, "neighbours_A": {"Rh": [2.45, 2.59, 2.59, 2.6, 2.61, 2.7, 2.7, 2.72, 2.72]}, "next_atom_beyond_those_A": 3.22, "Voronoi_volume_A3": 14.4}, "nearest_atom_to_that_site_now_A": 1.94, "Pb_to_that_A": 4.82, "host_atoms_well_off_their_sites": 1, "over_the_lowest_form_eV": {"r²SCAN": 1.19}}, {"form": "F", "Pb": {"height_A": 0.55, "neighbours_A": {"Rh": [2.54, 2.68, 2.7, 2.71, 2.73, 2.78, 2.8, 2.82, 2.83, 3.21, 3.24]}, "next_atom_beyond_those_A": 3.71, "Voronoi_volume_A3": 16.0, "from_the_nearest_Rh_site_A": 0.04, "Bader_charge_e": 0.48}, "emptiest_Rh_site_before_it_was_emptied": {"height_A": 0.58, "neighbours_A": {"Rh": [2.45, 2.59, 2.59, 2.6, 2.61, 2.7, 2.7, 2.72, 2.72]}, "next_atom_beyond_those_A": 3.22, "Voronoi_volume_A3": 14.4}, "nearest_atom_to_that_site_now_A": 2.3, "Pb_to_that_A": 3.79, "over_the_lowest_form_eV": {"r²SCAN": 1.28}}], "lowest_form_over_the_lowest_state_of_Pb_here_eV": {"r²SCAN": 0.59, "PBEsol": 0.67, "RPBE": 0.51}, "main_hops": [{"hop": 1, "between_forms": ["D", "C"], "atoms_that_move_A": [["Pb", 1.89]], "Pb_at_the_top": {"height_A": 0.58, "neighbours_A": {"Rh": [2.53, 2.59, 2.61, 2.75, 2.84, 2.9, 3.11, 3.15]}, "next_atom_beyond_those_A": 3.25, "Voronoi_volume_A3": 19.3, "Bader_charge_e": 0.57}, "top_over_its_two_ends_eV": {"r²SCAN": [0.04, 0.47]}, "top_over_the_lowest_form_eV": {"r²SCAN": 0.88}}, {"hop": 2, "between_forms": ["one that isn't listed", "C"], "atoms_that_move_A": [["Rh", 2.64]], "Rh_at_the_top": {"height_A": 0.17, "neighbours_A": {"Rh": [2.46, 2.55, 2.57, 2.6, 2.73], "Pb": [2.77]}, "next_atom_beyond_those_A": 3.12, "Voronoi_volume_A3": 18.2, "Bader_charge_e": -0.04}, "top_over_the_lowest_form_eV": {"r²SCAN": 1.51}}, {"hop": 3, "between_forms": ["E", "A"], "atoms_that_move_A": [["Rh", 2.5], ["Rh", 2.4]], "Rh_at_the_top": {"height_A": 1.77, "neighbours_A": {"Rh": [2.48, 2.49, 2.54, 2.67, 2.77, 2.79, 3.06], "Pb": [2.56]}, "next_atom_beyond_those_A": 3.12, "Voronoi_volume_A3": 15.6, "Bader_charge_e": -0.08}, "top_over_its_two_ends_eV": {"r²SCAN": [0.38, 1.57]}, "top_over_the_lowest_form_eV": {"r²SCAN": 1.57}}, {"hop": 4, "between_forms": ["D", "F"], "atoms_that_move_A": [["Rh", 2.71]], "Rh_at_the_top": {"height_A": 0.55, "neighbours_A": {"Rh": [2.46, 2.53, 2.59, 2.61, 2.75, 2.82, 3.1], "Pb": [2.96]}, "next_atom_beyond_those_A": 3.4, "Voronoi_volume_A3": 18.3, "Bader_charge_e": -0.02}, "top_over_its_two_ends_eV": {"r²SCAN": [0.84, 0.4]}, "top_over_the_lowest_form_eV": {"r²SCAN": 1.68}}, {"hop": 5, "between_forms": ["B", "F"], "atoms_that_move_A": [["Rh", 2.81], ["Pb", 2.17]], "Pb_at_the_top": {"height_A": 0.46, "neighbours_A": {"Rh": [2.53, 2.68, 2.68, 2.78, 2.79, 2.82, 2.82, 2.89, 2.96, 3.06]}, "next_atom_beyond_those_A": 3.36, "Voronoi_volume_A3": 16.8, "Bader_charge_e": 0.49}, "top_over_its_two_ends_eV": {"r²SCAN": [1.44, 0.48]}, "top_over_the_lowest_form_eV": {"r²SCAN": 1.77}}], "lowest_route_along_[001]": {"hops_in_a_repeat": 8, "repeat_A": {"[001]": 3.8, "[1-30]": 0.0}, "highest_hop": 3, "migration_barrier_eV": {"r²SCAN": 1.57, "PBEsol": 1.71, "RPBE": 1.48}}, "lowest_route_along_[1-30]": {"hops_in_a_repeat": 10, "repeat_A": {"[001]": 0.0, "[1-30]": 6.01}, "highest_hop": 5, "migration_barrier_eV": {"r²SCAN": 1.77, "PBEsol": 1.93, "RPBE": 1.66}}}, {"defect": "Pb as an interstitial, or on a site beside an interstitial Rh atom", "searched": {"PET-MAD": {"starts": 138, "forms": 56, "paths": 593}, "r²SCAN": {"forms": 15, "paths": 11, "further_tops_looked_at": 4}}, "forms": [{"form": "A", "Pb": {"height_A": 2.51, "neighbours_A": {"Rh": [2.76, 2.77, 2.77, 2.84, 2.84, 2.84, 2.84, 2.96, 3.01, 3.02, 3.09, 3.18, 3.18]}, "next_atom_beyond_those_A": 3.65, "Voronoi_volume_A3": 17.4, "from_the_nearest_Rh_site_A": 0.4, "Bader_charge_e": 0.62}, "Rh_atom_farthest_off_a_site": {"height_A": 1.12, "neighbours_A": {"Rh": [2.44, 2.49, 2.58, 2.58, 2.58, 2.67, 2.73, 2.83, 2.99], "Pb": [2.84]}, "next_atom_beyond_those_A": 3.27, "Voronoi_volume_A3": 14.6, "from_the_nearest_Rh_site_A": 1.57}, "Pb_to_that_A": 2.84, "host_atoms_well_off_their_sites": 4, "over_the_lowest_form_eV": {"r²SCAN": 0.0}}, {"form": "B", "Pb": {"height_A": 0.7, "neighbours_A": {"Rh": [2.72, 2.76, 2.77, 2.86, 2.88, 2.91, 2.92, 2.96, 3.01, 3.1, 3.15, 3.21, 3.29, 3.36]}, "next_atom_beyond_those_A": 3.64, "Voronoi_volume_A3": 17.8, "from_the_nearest_Rh_site_A": 0.35, "Bader_charge_e": 0.63}, "Rh_atom_farthest_off_a_site": {"height_A": 1.22, "neighbours_A": {"Rh": [2.46, 2.48, 2.49, 2.54, 2.59, 2.67, 2.68, 2.8, 2.87, 3.01]}, "next_atom_beyond_those_A": 3.44, "Voronoi_volume_A3": 14.4, "from_the_nearest_Rh_site_A": 1.51}, "Pb_to_that_A": 4.7, "host_atoms_well_off_their_sites": 4, "over_the_lowest_form_eV": {"r²SCAN": 0.01}}, {"form": "C", "Pb": {"height_A": 0.47, "neighbours_A": {"Rh": [2.76, 2.76, 2.77, 2.84, 2.84, 2.84, 2.84, 2.98, 3.02, 3.02, 3.09, 3.17, 3.17]}, "next_atom_beyond_those_A": 3.65, "Voronoi_volume_A3": 17.4, "from_the_nearest_Rh_site_A": 0.66, "Bader_charge_e": 0.62}, "Rh_atom_farthest_off_a_site": {"height_A": 1.17, "neighbours_A": {"Rh": [2.48, 2.56, 2.57, 2.57, 2.59, 2.6, 2.67, 2.68, 2.68, 2.85]}, "next_atom_beyond_those_A": 3.57, "Voronoi_volume_A3": 14.0, "from_the_nearest_Rh_site_A": 1.72}, "Pb_to_that_A": 4.48, "host_atoms_well_off_their_sites": 8, "over_the_lowest_form_eV": {"r²SCAN": 0.01}}, {"form": "D", "Pb": {"height_A": 1.55, "neighbours_A": {"Rh": [2.6, 2.66, 2.76, 2.76, 2.79, 2.79, 2.83, 2.84, 2.84, 2.87]}, "next_atom_beyond_those_A": 3.41, "Voronoi_volume_A3": 16.5, "from_the_nearest_Rh_site_A": 0.22, "Bader_charge_e": 0.58}, "Rh_atom_farthest_off_a_site": {"height_A": 1.26, "neighbours_A": {"Rh": [2.47, 2.47, 2.5, 2.55, 2.62, 2.65, 2.68, 2.78, 2.79]}, "next_atom_beyond_those_A": 3.14, "Voronoi_volume_A3": 14.4, "from_the_nearest_Rh_site_A": 1.47}, "Pb_to_that_A": 4.57, "host_atoms_well_off_their_sites": 4, "over_the_lowest_form_eV": {"r²SCAN": 0.48}}, {"form": "E", "Pb": {"height_A": 1.31, "neighbours_A": {"Rh": [2.54, 2.54, 2.63, 2.64, 2.76, 2.78, 2.84, 2.89, 2.99]}, "next_atom_beyond_those_A": 3.27, "Voronoi_volume_A3": 16.4, "from_the_nearest_Rh_site_A": 1.33, "Bader_charge_e": 0.57}, "Rh_atom_farthest_off_a_site": {"height_A": 1.07, "neighbours_A": {"Rh": [2.5, 2.51, 2.52, 2.52, 2.56, 2.65, 2.82, 2.86, 3.17, 3.22], "Pb": [2.76]}, "next_atom_beyond_those_A": 3.62, "Voronoi_volume_A3": 14.6, "from_the_nearest_Rh_site_A": 1.64}, "Pb_to_that_A": 2.76, "host_atoms_well_off_their_sites": 3, "over_the_lowest_form_eV": {"r²SCAN": 0.63}}, {"form": "F", "Pb": {"height_A": 0.39, "neighbours_A": {"Rh": [2.57, 2.63, 2.63, 2.76, 2.85, 2.89, 2.9, 2.98, 2.98, 2.98, 3.14, 3.15]}, "next_atom_beyond_those_A": 3.47, "Voronoi_volume_A3": 16.6, "from_the_nearest_Rh_site_A": 0.85, "Bader_charge_e": 0.63}, "Rh_atom_farthest_off_a_site": {"height_A": 0.74, "neighbours_A": {"Rh": [2.39, 2.44, 2.44, 2.45, 2.6, 2.6, 2.8, 2.8, 2.83], "Pb": [2.57]}, "next_atom_beyond_those_A": 3.31, "Voronoi_volume_A3": 13.0, "from_the_nearest_Rh_site_A": 1.96}, "Pb_to_that_A": 2.57, "host_atoms_well_off_their_sites": 1, "over_the_lowest_form_eV": {"r²SCAN": 0.71}}, {"form": "G", "Pb": {"height_A": 1.21, "neighbours_A": {"Rh": [2.54, 2.56, 2.6, 2.73, 2.73, 2.86, 2.95, 2.96, 3.13, 3.13, 3.24, 3.24]}, "next_atom_beyond_those_A": 3.74, "Voronoi_volume_A3": 16.8, "from_the_nearest_Rh_site_A": 1.45, "Bader_charge_e": 0.57}, "Rh_atom_farthest_off_a_site": {"height_A": 1.26, "neighbours_A": {"Rh": [2.44, 2.46, 2.54, 2.54, 2.6, 2.69, 2.81, 2.85]}, "next_atom_beyond_those_A": 3.12, "Voronoi_volume_A3": 15.2, "from_the_nearest_Rh_site_A": 1.47}, "Pb_to_that_A": 3.24, "host_atoms_well_off_their_sites": 5, "over_the_lowest_form_eV": {"r²SCAN": 0.86}}], "lowest_form_over_the_lowest_state_of_Pb_here_eV": {"r²SCAN": 0.95, "PBEsol": 1.03, "RPBE": 0.87}, "main_hops": [{"hop": 1, "between_forms": ["D", "E"], "atoms_that_move_A": [["Rh", 1.76], ["Rh", 1.67], ["Rh", 1.49], ["Pb", 1.27], ["Rh", 1.26], ["Rh", 1.22], ["Rh", 1.21]], "Pb_at_the_top": {"height_A": 1.6, "neighbours_A": {"Rh": [2.57, 2.58, 2.59, 2.63, 2.66, 2.7, 2.82, 2.87, 2.88]}, "next_atom_beyond_those_A": 3.17, "Voronoi_volume_A3": 15.5, "Bader_charge_e": 0.59}, "top_over_its_two_ends_eV": {"r²SCAN": [0.76, 0.6]}, "top_over_the_lowest_form_eV": {"r²SCAN": 1.24}}, {"hop": 2, "between_forms": ["G", "F"], "atoms_that_move_A": [["Rh", 2.01], ["Pb", 1.87], ["Rh", 1.45], ["Rh", 1.43], ["Rh", 1.4], ["Rh", 1.29], ["Rh", 1.28]], "Pb_at_the_top": {"height_A": 0.5, "neighbours_A": {"Rh": [2.54, 2.56, 2.56, 2.59, 2.6, 2.6, 2.69, 3.05, 3.05, 3.07, 3.07]}, "next_atom_beyond_those_A": 3.85, "Voronoi_volume_A3": 15.0, "Bader_charge_e": 0.57}, "top_over_its_two_ends_eV": {"r²SCAN": [0.59, 0.74]}, "top_over_the_lowest_form_eV": {"r²SCAN": 1.45}}], "lowest_route_along_[001]": {"hops_in_a_repeat": 4, "repeat_A": {"[001]": 3.8, "[1-30]": 0.0}, "highest_hop": 1, "migration_barrier_eV": {"r²SCAN": 1.24, "PBEsol": 1.3, "RPBE": 1.17}}, "lowest_route_along_[1-30]": {"hops_in_a_repeat": 14, "repeat_A": {"[001]": 0.0, "[1-30]": 6.01}, "highest_hop": 2, "migration_barrier_eV": {"r²SCAN": 1.45, "PBEsol": 1.58, "RPBE": 1.41}}}], "result": {"in the perfect crystal": {"carried_in_r²SCAN_by": "Pb in place of Rh, with one Rh vacancy", "activation_energy_eV": {"r²SCAN": 3.24, "PBEsol": 3.58, "RPBE": 3.0}}, "along [001]": {"carried_in_r²SCAN_by": "Pb in place of Rh, with one Rh vacancy", "activation_energy_eV": {"r²SCAN": 2.15, "PBEsol": 2.33, "RPBE": 1.99}}, "along [1-30]": {"carried_in_r²SCAN_by": "Pb in place of Rh, with one Rh vacancy", "activation_energy_eV": {"r²SCAN": 2.35, "PBEsol": 2.59, "RPBE": 2.17}}, "segregation_energy_eV_negative_if_bound": {"r²SCAN": -1.05, "PBEsol": -1.15, "RPBE": -1.03}, "easiest_top_over_the_lowest_state_in_the_perfect_crystal_eV": {"r²SCAN": 1.1, "PBEsol": 1.18, "RPBE": 0.96}, "easiest_direction_less_the_perfect_crystal_eV": {"r²SCAN": -1.09, "PBEsol": -1.25, "RPBE": -1.01}, "agreement": "The methods agree on the sign. In r²SCAN, PBEsol and RPBE the activation energy is lower along the boundary. They span 0.24 eV, or 19% of the largest.", "with_the_segregation_energy_counted": {"about": "That difference plus the segregation energy is the change in the activation energy of the flux of Pb, while it's dilute and in equilibrium with the perfect crystal. A strongly bound one soon fills its sites, and then gains less.", "easiest_direction_less_the_perfect_crystal_eV": {"r²SCAN": -2.14, "PBEsol": -2.4, "RPBE": -2.04}, "agreement": "The methods agree on the sign. In r²SCAN, PBEsol and RPBE that flux has a lower activation energy along the boundary. They span 0.36 eV, or 15% of the largest."}, "log10_rates": {"about": "The common logarithm of (kT/h) exp(−E/kT), per second, with that activation energy as E. The prefactor is assumed, and entropies and correlation are left out, so it may be off by a few powers of ten.", "at_100_C": {"easiest direction": {"r²SCAN": -16.1, "PBEsol": -18.6, "RPBE": -14.0, "spread": 4.6}, "perfect crystal": {"r²SCAN": -30.9, "PBEsol": -35.5, "RPBE": -27.6, "spread": 7.9}}, "at_400_C": {"easiest direction": {"r²SCAN": -2.9, "PBEsol": -4.3, "RPBE": -1.8, "spread": 2.5}, "perfect crystal": {"r²SCAN": -11.1, "PBEsol": -13.7, "RPBE": -9.3, "spread": 4.4}}}}, "structures": {"of": "Pb in place of Rh, with one Rh vacancy, at the boundary, relaxed in r²SCAN", "cell_A": [[7.6012, 6.0093, 0.0], [-7.6012, 6.0093, 0.0], [0.0, 0.0, 23.541]], "boundary_at_z_A": 11.77, "symbols": "Rh Rh Rh Rh Rh Rh Rh Rh Rh Rh Rh Rh Rh Rh Rh Rh Rh Rh Rh Rh Rh Rh Rh Rh Rh Rh Rh Rh Rh Rh Rh Rh Rh Rh Rh Rh Rh Rh Rh Rh Rh Rh Rh Rh Rh Rh Rh Rh Rh Rh Rh Rh Rh Rh Rh Rh Rh Rh Rh Rh Rh Rh Rh Rh Rh Rh Rh Rh Rh Rh Rh Rh Rh Rh Rh Rh Rh Rh Rh Rh Rh Rh Rh Rh Rh Rh Rh Rh Rh Rh Rh Rh Rh Rh Rh Rh Rh Rh Rh Rh Rh Rh Rh Rh Rh Rh Rh Rh Rh Rh Rh Rh Rh Rh Rh Rh Rh Rh Rh Rh Rh Rh Rh Rh Rh Rh Rh Rh Rh Rh Rh Rh Rh Rh Rh Rh Rh Rh Rh Rh Rh Rh Rh Rh Rh Rh Rh Rh Rh Rh Pb", "lowest_form_A": [[-1.9, 8.8, 0.58], [-3.8, 6.89, 0.99], [-1.9, 11.11, 1.77], [-1.9, 8.11, 21.77], [-3.8, 9.9, 22.55], [-1.9, 11.8, 22.96], [1.9, 2.79, 0.58], [0.0, 0.88, 0.99], [1.9, 5.11, 1.77], [1.9, 2.1, 21.77], [0.0, 3.89, 22.55], [1.9, 5.79, 22.96], [1.9, 8.8, 0.58], [0.0, 6.89, 0.99], [1.9, 11.11, 1.77], [1.9, 8.11, 21.77], [0.0, 9.9, 22.55], [1.9, 11.8, 22.96], [5.7, 8.8, 0.58], [3.8, 6.89, 0.99], [5.7, 11.11, 1.77], [5.7, 8.11, 21.77], [3.8, 9.9, 22.55], [5.7, 11.8, 22.96], [-3.8, 9.3, 2.27], [-1.9, 7.5, 2.85], [-3.8, 11.69, 3.49], [-1.9, 9.88, 4.12], [-3.8, 8.08, 4.69], [-1.9, 6.29, 5.27], [-3.8, 10.48, 5.9], [-1.9, 8.67, 6.54], [-3.8, 6.88, 7.09], [-1.9, 11.05, 7.69], [-3.77, 9.27, 8.33], [-1.9, 7.49, 8.95], [-3.78, 11.66, 9.48], [-3.92, 7.96, 10.8], [-1.9, 6.14, 11.17], [-1.9, 6.98, 13.5], [-3.82, 11.24, 12.81], [-3.78, 8.78, 13.99], [-1.9, 10.56, 14.63], [-3.79, 6.38, 15.23], [-1.9, 8.17, 15.84], [-3.8, 9.96, 16.44], [-1.9, 11.76, 17.03], [-3.8, 7.55, 17.64], [-1.9, 9.35, 18.27], [-3.8, 11.14, 18.85], [-1.9, 6.92, 19.42], [-3.8, 8.72, 20.06], [-1.9, 10.53, 20.68], [-3.8, 6.32, 21.27], [0.0, 3.29, 2.27], [1.9, 1.49, 2.85], [-0.0, 5.68, 3.48], [1.9, 3.87, 4.11], [0.01, 2.07, 4.7], [1.9, 0.27, 5.27], [-0.0, 4.48, 5.88], [1.9, 2.65, 6.51], [-0.01, 0.86, 7.09], [1.9, 5.07, 7.65], [0.0, 3.26, 8.28], [1.89, 1.43, 8.91], [0.01, 5.64, 9.49], [1.92, 3.84, 9.97], [0.01, 2.07, 10.81], [1.87, 0.12, 11.18], [1.89, 3.3, 12.35], [-0.0, 5.16, 12.78], [1.91, 0.97, 13.51], [-0.0, 2.76, 14.03], [1.9, 4.57, 14.62], [0.0, 0.36, 15.25], [1.91, 2.17, 15.86], [-0.0, 3.95, 16.45], [1.9, 5.74, 17.02], [0.01, 1.54, 17.64], [1.9, 3.34, 18.28], [-0.0, 5.13, 18.85], [1.9, 0.91, 19.42], [-0.0, 2.71, 20.06], [1.9, 4.52, 20.69], [0.0, 0.3, 21.27], [0.0, 9.3, 2.27], [1.9, 7.5, 2.85], [-0.0, 11.69, 3.49], [1.9, 9.88, 4.11], [-0.0, 8.08, 4.69], [1.9, 6.28, 5.27], [-0.01, 10.47, 5.9], [1.89, 8.66, 6.5], [-0.01, 6.88, 7.1], [1.89, 11.08, 7.65], [-0.03, 9.28, 8.33], [1.9, 7.44, 8.91], [-0.03, 11.66, 9.48], [1.88, 9.85, 9.97], [0.11, 7.96, 10.81], [1.92, 6.12, 11.18], [1.9, 9.3, 12.35], [0.02, 11.24, 12.81], [1.88, 6.98, 13.51], [-0.03, 8.78, 13.99], [1.9, 10.58, 14.62], [-0.01, 6.38, 15.23], [1.89, 8.18, 15.87], [-0.0, 9.96, 16.44], [1.9, 11.75, 17.02], [-0.0, 7.55, 17.64], [1.9, 9.35, 18.27], [-0.0, 11.14, 18.85], [1.9, 6.92, 19.42], [-0.0, 8.72, 20.06], [1.9, 10.53, 20.68], [0.0, 6.31, 21.27], [3.8, 9.3, 2.27], [5.7, 7.5, 2.87], [3.8, 11.69, 3.48], [5.7, 9.88, 4.11], [3.79, 8.08, 4.7], [5.7, 6.28, 5.28], [3.8, 10.49, 5.88], [5.7, 8.68, 6.51], [3.8, 6.86, 7.09], [5.7, 11.1, 7.67], [3.79, 9.26, 8.28], [5.7, 7.44, 8.91], [3.79, 11.64, 9.49], [5.7, 9.84, 9.98], [3.79, 8.08, 10.81], [5.7, 6.19, 11.15], [5.7, 9.28, 12.34], [3.79, 11.17, 12.78], [5.7, 6.97, 13.52], [3.8, 8.77, 14.03], [5.7, 10.57, 14.62], [3.79, 6.37, 15.25], [5.7, 8.18, 15.87], [3.8, 9.96, 16.45], [5.7, 11.75, 17.02], [3.79, 7.55, 17.64], [5.7, 9.35, 18.27], [3.8, 11.14, 18.85], [5.7, 6.92, 19.41], [3.8, 8.72, 20.06], [5.7, 10.53, 20.68], [3.8, 6.31, 21.27], [-1.91, 9.51, 11.68]], "top_of_the_easiest_route_A": [[-1.9, 8.8, 0.58], [-3.8, 6.89, 0.99], [-1.9, 11.11, 1.77], [-1.9, 8.11, 21.77], [-3.8, 9.9, 22.55], [-1.9, 11.8, 22.96], [1.9, 2.79, 0.58], [0.0, 0.88, 0.99], [1.9, 5.11, 1.77], [1.9, 2.1, 21.77], [0.0, 3.89, 22.55], [1.9, 5.79, 22.96], [1.9, 8.8, 0.58], [0.0, 6.89, 0.99], [1.9, 11.11, 1.77], [1.9, 8.11, 21.77], [0.0, 9.9, 22.55], [1.9, 11.8, 22.96], [5.7, 8.8, 0.58], [3.8, 6.89, 0.99], [5.7, 11.11, 1.77], [5.7, 8.11, 21.77], [3.8, 9.9, 22.55], [5.7, 11.8, 22.96], [-3.79, 9.3, 2.27], [-1.88, 7.51, 2.85], [-3.78, 11.7, 3.48], [-1.88, 9.9, 4.12], [-3.77, 8.1, 4.69], [-1.87, 6.31, 5.26], [-3.77, 10.51, 5.89], [-1.86, 8.7, 6.49], [-3.76, 6.91, 7.09], [-1.87, 11.14, 7.65], [-3.76, 9.31, 8.31], [-1.84, 7.5, 8.89], [-3.75, 11.73, 9.5], [-1.84, 9.93, 9.95], [-3.7, 8.02, 10.72], [-2.02, 9.48, 12.33], [-3.84, 11.45, 12.71], [-2.55, 7.37, 13.54], [-4.56, 9.01, 12.9], [-1.99, 10.52, 14.66], [-3.9, 6.28, 15.31], [-1.98, 8.12, 15.9], [-3.85, 9.91, 16.43], [-1.95, 11.73, 17.04], [-3.85, 7.51, 17.66], [-1.95, 9.32, 18.27], [-3.84, 11.12, 18.85], [-1.93, 6.9, 19.43], [-3.82, 8.71, 20.06], [-1.92, 10.52, 20.68], [-3.81, 6.31, 21.28], [0.01, 3.3, 2.27], [1.91, 1.5, 2.85], [0.02, 5.69, 3.49], [1.92, 3.89, 4.11], [0.03, 2.1, 4.69], [1.93, 0.31, 5.26], [0.04, 4.5, 5.9], [1.94, 2.69, 6.52], [0.04, 0.91, 7.09], [1.96, 5.09, 7.7], [0.06, 3.3, 8.32], [1.95, 1.51, 8.93], [0.09, 5.68, 9.47], [2.03, 3.87, 10.18], [0.05, 2.08, 10.81], [1.94, 0.22, 11.18], [0.56, 4.32, 12.23], [1.84, 0.89, 13.55], [0.0, 2.67, 14.09], [1.86, 4.51, 14.61], [-0.03, 0.29, 15.28], [1.88, 2.12, 15.87], [-0.03, 3.94, 16.43], [1.86, 5.71, 17.01], [-0.02, 1.51, 17.65], [1.87, 3.31, 18.28], [-0.02, 5.11, 18.85], [1.87, 0.89, 19.44], [-0.02, 2.7, 20.06], [1.88, 4.51, 20.69], [-0.01, 0.29, 21.27], [0.01, 9.3, 2.27], [1.92, 7.51, 2.86], [0.01, 11.71, 3.48], [1.92, 9.9, 4.1], [0.03, 8.1, 4.68], [1.93, 6.3, 5.28], [0.04, 10.52, 5.88], [1.94, 8.7, 6.49], [0.04, 6.9, 7.08], [1.95, 11.13, 7.66], [0.05, 9.32, 8.26], [1.93, 7.53, 8.9], [0.05, 11.72, 9.49], [1.96, 9.92, 10.0], [0.04, 8.26, 10.78], [1.93, 6.31, 11.16], [1.87, 9.23, 12.36], [-0.0, 11.16, 12.78], [1.79, 6.92, 13.55], [-0.14, 8.72, 13.99], [1.83, 10.48, 14.66], [-0.09, 6.34, 15.21], [1.83, 8.12, 15.87], [-0.06, 9.91, 16.46], [1.84, 11.7, 17.07], [-0.05, 7.52, 17.65], [1.87, 9.32, 18.27], [-0.04, 11.11, 18.86], [1.87, 6.9, 19.42], [-0.02, 8.7, 20.05], [1.89, 10.52, 20.69], [-0.01, 6.3, 21.27], [3.81, 9.31, 2.27], [5.72, 7.51, 2.85], [3.82, 11.71, 3.48], [5.72, 9.9, 4.11], [3.83, 8.1, 4.69], [5.73, 6.31, 5.26], [3.83, 10.51, 5.88], [5.74, 8.7, 6.51], [3.84, 6.91, 7.09], [5.74, 11.12, 7.67], [3.84, 9.32, 8.28], [5.76, 7.49, 8.91], [3.87, 11.7, 9.52], [5.74, 9.88, 9.98], [3.84, 8.14, 10.78], [5.76, 6.23, 11.18], [5.7, 9.2, 12.38], [3.7, 11.08, 12.82], [5.7, 6.91, 13.57], [3.76, 8.71, 14.04], [5.67, 10.58, 14.6], [3.75, 6.32, 15.26], [5.68, 8.15, 15.87], [3.76, 9.92, 16.46], [5.66, 11.71, 17.03], [3.77, 7.53, 17.64], [5.68, 9.33, 18.28], [3.77, 11.11, 18.86], [5.68, 6.91, 19.43], [3.78, 8.7, 20.06], [5.69, 10.52, 20.69], [3.79, 6.3, 21.26], [-1.5, 6.08, 11.6]]}, "notes_on_the_results": {"doubts": ["For Pb as an interstitial, or on a site beside an interstitial Rh atom, at the boundary: its highest hop along [001] moves 7 atoms at once, by 9.9 Å in all, in a cell only 9.7 Å wide, so its barrier may depend on that width.", "For Pb as an interstitial, or on a site beside an interstitial Rh atom, at the boundary: its highest hop along [1-30] moves 7 atoms at once, by 10.7 Å in all, in a cell only 9.7 Å wide, so its barrier may depend on that width."]}, "run_times": ["search for forms and paths on the learned potential PET-MAD, 23 runs (107 to 153 atoms): 2 to 3,054 s each on 8 vCPUs (AMD EPYC, AMD EPYC 9755, Intel Xeon).", "search for forms and paths on the learned potential PET-MAD, 3 runs (151 to 153 atoms): 38 to 3,219 s each on 16 vCPUs (AMD EPYC, AMD EPYC 9755, Intel Xeon).", "force constants on the learned potential PET-MAD, from which DFT's optimiser starts, 17 runs (151 to 153 atoms): 45 to 246 s each on 8 vCPUs (AMD EPYC, AMD EPYC 9755, Intel Xeon).", "r²SCAN relaxations of forms, paths and saddles in the DFT code, 21 runs (151 to 153 atoms): 12 to 168 s each on one H100.", "r²SCAN single point, with a search for lower electronic states, in the DFT code, 26 runs (107 to 153 atoms): 34 to 56 s each on one H100.", "PBEsol stresses of the perfect crystal, for its lattice, in the DFT code (1 atoms): 6 s on 16 vCPUs (AMD EPYC).", "PBEsol single point, with a search for lower electronic states, in the DFT code, 9 runs (151 to 153 atoms): 24 to 39 s each on one H100.", "RPBE stresses of the perfect crystal, for its lattice, in the DFT code (1 atoms): 5 s on 16 vCPUs (AMD EPYC).", "RPBE single point, with a search for lower electronic states, in the DFT code, 9 runs (151 to 153 atoms): 25 to 32 s each on one H100.", "r²SCAN single point, with a search for lower electronic states, in the DFT code, 2 runs (108 to 152 atoms): 39 to 40 s each on one H200.", "PBEsol single point, with a search for lower electronic states, in the DFT code (152 atoms): 24 s on one H200.", "RPBE single point, with a search for lower electronic states, in the DFT code (152 atoms): 23 s on one H200.", "r²SCAN relaxations of forms, paths and saddles in the DFT code, 5 runs (107 to 108 atoms): 278 to 689 s each on 8 vCPUs (AMD EPYC 9755).", "PBEsol single point, with a search for lower electronic states, in the DFT code, 4 runs (107 to 108 atoms): 139 to 526 s each on 8 vCPUs (AMD EPYC, AMD EPYC 9755).", "RPBE single point, with a search for lower electronic states, in the DFT code, 4 runs (107 to 108 atoms): 259 to 477 s each on 8 vCPUs (AMD EPYC, AMD EPYC 9755)."]}